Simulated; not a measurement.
{"solid": "HfH2", "about": "A crystal that was calculated as a possible film or rival in conductors' atomic layer deposition. It may be unstable, or no solid at these temperatures. It was relaxed from a database's structure, with no shaking. No other forms were searched, so this needn't be the lowest or the usual one.", "method": "Plane-wave PAW DFT, with no Hubbard U or spin–orbit coupling. rev-vdW-DF2 made the structures, and the other functionals are single points on those. Each energy had a search for lower electronic states, and is extrapolated to no smearing. optB88-vdW is close kin to rev-vdW-DF2, so their agreement shows little, and RPBE has no dispersion, which leaves layered and molecular crystals strained or unbound. Every functional's thermal terms come from rev-vdW-DF2's harmonic phonons (by phonopy), at a fixed volume, with no electronic, magnetic or configurational entropy. Melting, sublimation and other changes of phase are ignored.", "lab_check": "This sort of solid hasn't been checked against measurements here.", "formation_in_eV_an_atom": {"from": "solid Hf and H₂ as an ideal gas at 1 bar", "static_energy": {"rev-vdW-DF2": -0.499, "r²SCAN+rVV10": -0.561, "optB88-vdW": -0.499, "RPBE": -0.373}, "agreement_on_that": "The methods agree on the sign, and range over 0.19 eV an atom, or 39% of their mean.", "enthalpy_at_298_K": {"rev-vdW-DF2": -0.468, "r²SCAN+rVV10": -0.529, "optB88-vdW": -0.467, "RPBE": -0.342}, "free_energy_at_200_°C": {"rev-vdW-DF2": -0.247, "r²SCAN+rVV10": -0.308, "optB88-vdW": -0.246, "RPBE": -0.121}, "free_energy_at_300_°C": {"rev-vdW-DF2": -0.198, "r²SCAN+rVV10": -0.259, "optB88-vdW": -0.197, "RPBE": -0.071}, "free_energy_at_400_°C": {"rev-vdW-DF2": -0.148, "r²SCAN+rVV10": -0.209, "optB88-vdW": -0.147, "RPBE": -0.022}}, "in_rev-vdW-DF2": {"space_group": "I4/mmm (139)", "volume_in_Å³_an_atom": 8.65, "shortest_distances_in_Å": {"Hf–Hf": 3.263, "H–H": 2.143, "H–Hf": 2.043}, "structure": {"cell": {"a_Å": 3.263, "b_Å": 3.263, "c_Å": 3.263, "alpha": 115.562, "beta": 115.562, "gamma": 97.875}, "fractional_positions": "Hf 0.0000 0.0000 0.0000; H 0.2500 0.7500 0.5000; H 0.7500 0.2500 0.5000"}, "phonons": {"atoms_in_the_supercell": 48, "highest_in_cm⁻¹_with_no_LO–TO_splitting": 1382, "zero_point_energy_in_eV_an_atom": 0.157, "entropy_at_298_K_in_J/K_a_mole_of_formula_units": 41.3}}, "run_times": ["rev-vdW-DF2 relaxation of a crystal (3 atoms): 6 s on 16 vCPUs (AMD EPYC).", "rev-vdW-DF2 single point, with a search for lower electronic states (3 atoms): 9 s on 16 vCPUs (AMD EPYC).", "r²SCAN+rVV10 single point, with a search for lower electronic states (3 atoms): 16 s on 16 vCPUs (AMD EPYC).", "optB88-vdW single point, with a search for lower electronic states (3 atoms): 15 s on 16 vCPUs (Intel Xeon).", "RPBE single point, with a search for lower electronic states (3 atoms): 17 s on 16 vCPUs (Intel Xeon).", "rev-vdW-DF2 forces for phonopy's finite displacements, in the DFT code (48 atoms): 41 s on 16 vCPUs (AMD EPYC)."]}